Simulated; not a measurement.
{"formula": "ScPt3Ga2", "space_group": "P6_3/mmc", "property": "plasma frequency and Fermi velocity", "method": {"name": "r²SCAN", "program": "The DFT code and BoltzTraP2 26.3.1", "known_error": "In our tests on 28 metals, its plasma frequencies missed the measured ones by 13% in the median and were mostly too high, most of all in the magnets Fe and FeSn, at 1.7 and 2.6 times the measured."}, "notes": ["BoltzTraP2 interpolated the bands from 240 irreducible k-points. The sums over the Fermi surface are at 300 K, without spin–orbit coupling. The plasma frequency is Drude's, unscreened. All electrons are taken to have one mean free path λ, which isn't calculated. Correlations that make electrons heavier are left out."], "structure": {"cell": {"a": 4.312, "c": 11.936}, "sites": [["Sc", "2b", 0, 0, 0.25], ["Pt", "2a", 0, 0, 0], ["Pt", "4f", "1/3", "2/3", 0.13], ["Ga", "4f", "1/3", "2/3", 0.5897]], "relaxed_in": "r²SCAN", "starting_structure": "a guess, made by putting other elements into another crystal's structure, and relaxing or resizing it with learned potentials"}, "values": {"plasma_frequency_eV": 4.57, "rms_fermi_velocity_1e5_m_per_s": 6.61, "resistivity_times_mean_free_path_1e-16_ohm_m2": 17.4, "lowest_plasma_frequency_eV": 3.28, "highest_plasma_frequency_eV": 5.09, "resistivity_times_mean_free_path_along_best_axis_1e-16_ohm_m2": 14.6, "resistivity_times_mean_free_path_along_worst_axis_1e-16_ohm_m2": 28.2}, "ground_state": {"method": "r²SCAN", "program": "dft", "energy_above_hull_meV_per_atom": 0, "magnetic_order": "none"}, "notes_on_the_results": {"notes": ["The plasma frequency is 5.09 eV in the ab plane and 3.28 along c, with a root mean square of 4.57. On their own k-mesh, these sums have 0.29 states per eV and atom at the Fermi level.", "The resistivity times λ is 14.6 × 10⁻¹⁶ Ω m² in the ab plane and 28.2 along c, with a harmonic mean of 17.4."]}, "run_times": {"this_property": ["r²SCAN single point with band energies (12 atoms, 324 k-points, bands at 48 k-points): 22 s on 4 vCPUs (AMD EPYC).", "r²SCAN single point with band energies, 4 runs (12 atoms, 324 k-points): from 7 s (bands at 108 k-points) to 26 s (bands at 320 k-points) on 16 vCPUs, summing to 74 s.", "BoltzTraP2, band interpolation and Boltzmann transport, 3 runs (12 atoms, 8 bands): from 9 s (48 irreducible k-points) to 10 s (108 irreducible k-points) on 4 vCPUs (Intel Xeon), summing to 28 s.", "Together these used 23 vCPU-minutes."]}}